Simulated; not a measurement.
{"material": "P-3m1 PdTe₂(0001) on P-62m CaAgP(10-10)", "family": "metals on semiconductors and insulators", "design": {"substrate": "CaAgP", "film": "PdTe2", "fit": 1}, "method": "One abrupt interface between two stoichiometric slabs in vacuum, at 0 K, with the film strained to the substrate. Indices are on the axes of each space group's standard setting. Each crystal was relaxed beforehand in r²SCAN+rVV10 in VASP. The learned potential PET-MAD ranked its faces and endings, and with D3 chose the arrangement, and but for magnetic metals and some other magnets set the film's thinning and inner displacements and each slab's far face, which DFT holds as they are. r²SCAN+rVV10 in our DFT code (PAW, 480 eV, dipole correction) relaxed up to 6 Å on each side of the interface, and the same atoms of each slab alone, for up to three pairs of endings. The values are those of the pair with the highest work of separation less the cost of its two cuts, which is the potential's less what the bare slabs gain in DFT. Band edges are those of the unstrained bulk crystals in HSE06, plus any spin–orbit shift from r²SCAN in VASP, lined up by the atoms' potentials in each slab's middle, and followed to the interface along any field there.", "check_against_measurements": {"summary": "The barriers were compared with published measurements on 249 pairs, whatever face was measured and with a pair's two barriers related by its measured gap, and were 0.45 eV off for electrons and 0.53 for holes (root mean square), with the largest misses on wide gaps. Their differences between two substrates under one metal beat predicting none, though for electrons only narrowly without the gaps of over 5 eV, but those between two metals on one substrate didn't: they were 0.44 eV off against 0.38, though 70% of those measured at 0.2 eV or more had the right sign. The works were compared with those of 62 pairs, mostly from liquid drops on ceramics or glass and then raised by 28% (the median by which the solid metals' calculated surface energies exceed their liquids' measured surface tensions), and were 0.76 J/m² too high on average, most of all on nitrides, SiC and diamond, and their differences were worse than predicting none (1.04 against 0.54 J/m²). The dipole is unchecked. Where two metals' barriers were calculated to differ by 0.65 eV or more, the measured difference was typically a third of that, so a ranking of metals is the calculation's, and may not hold in real contacts. The 25 electron barriers that were calculated at 0.6 eV or less, with 1.5 eV or more for holes, were 0.5 eV too low on average. About a fifth of the library was added after this comparison: most of its magnets, ordered alloys and semimetals, every crystal of over 24 atoms, and those with Pr, Nd or a noble gas. Eleven electron barriers with those metals, seven of them Cr's, were then 0.77 eV off, or 0.43 without Cr on BN, which was 2.2 eV too low. Three more were stopped unfinished.", "properties": {"electron barrier": {"bar": "missed, with an error in a change of substrate of 0.63 eV, against a bar of 0.40 and 1.31 for predicting no change", "least_change_taken_as_resolved": "0.65 eV"}, "hole barrier": {"bar": "missed, with an error in a change of substrate of 0.80 eV, against a bar of 0.40 and 1.71 for predicting no change", "least_change_taken_as_resolved": "0.8 eV"}}, "failed": {"a barrier's change between two metals on one substrate": "an error of 0.44 eV, against a bar of 0.40 and 0.38 for predicting no change", "work of separation": "an error in a change of 1.04 J/m², against a bar of 0.45 and 0.54 for predicting no change"}}, "known_limit": "Against measurements of liquid metals on crystals with a gap, this method's works of separation did worse than predicting no change. They are those of ideal, clean faces, and can be many times the measured ones, above all on diamond, SiC and nitrides.", "warnings": ["Nothing tests how far the two crystals would react in time, or whether this interface could be grown. Other faces, endings or oxygen contents can give very different values."], "caution": "Some of these results are doubtful; see the notes after them.", "substrate": {"formula": "CaAgP", "space_group": "P-62m", "lattice_lengths_A": [7.004, 7.004, 4.173], "face": "(10-10)", "cells_in_the_ending": 1, "outer_planes_before_relaxing": "Ag, P at 0.5 Å, Ca at 1.0 Å, Ca at 2.0 Å", "on_the_relaxed_bare_face": "each element's outermost atom lies at a depth of 0.0 Å for Ag, 0.3 Å for P and 0.5 Å for Ca", "hse06_gap_eV": 0.14, "r2scan_rvv10_gap_without_spin_orbit_coupling_eV": 0.08, "spin_orbit_coupling_included": true, "bare_ionisation_energy_eV": 3.72, "bare_electron_affinity_eV": 3.58}, "film": {"formula": "PdTe2", "space_group": "P-3m1", "lattice_lengths_A": [4.056, 4.056, 5.169], "face": "(0001)", "cells_in_the_ending": 1, "outer_planes_before_relaxing": "Te, Pd at 1.4 Å, Te at 2.7 Å", "on_the_relaxed_bare_face": "each element's outermost atom lies at a depth of 0.0 Å for Te and 1.3 Å for Pd", "note": "The lattice lengths are the unstrained crystal's, and the bare levels the strained film's.", "bare_work_function_eV": 4.88}, "fit": "2 cells of PdTe₂(0001) on 1 of CaAgP(10-10), with [11-20] along [0001], in 29.2 Å² and 54 atoms; the film is strained by +2.9% and −0.3% in the plane and −1.4% along its normal", "values": {"electron_barrier_eV": 0.17, "hole_barrier_eV": -0.03, "work_of_separation_J_per_m2": 1.35, "shortest_distance_across_A": 2.57, "interface_dipole_eV": 1.13}, "standard_errors": {"electron_barrier_eV": 0.2, "hole_barrier_eV": 0.2, "interface_dipole_eV": 0.2}, "definitions": {"electron_barrier_eV": "The substrate's conduction edge less the Fermi level.", "hole_barrier_eV": "The Fermi level less the substrate's valence edge.", "work_of_separation_J_per_m2": "The energy to part the interface into two relaxed slabs, with the film still strained.", "shortest_distance_across_A": "The shortest distance between an atom of the substrate and one of the film.", "interface_dipole_eV": "How far joining raises the film's levels against the substrate's, from where a common vacuum level puts them.", "standard_errors": "Rough allowances for tied endings, a field in a slab, charge in r²SCAN's bands or a semimetal's gap on the k-mesh. They aren't statistical, and leave out the method's own error."}, "search": ["the learned potential PET-MAD, with D3's dispersion, relaxed 48 placings of 3 pairs of endings, and has a work of separation of 1.45 J/m² for this one", "CaAgP ends, before relaxing and in one cell of its face, in Ag, P at 0.5 Å, Ca at 1.0 Å, Ca at 2.0 Å", "PdTe₂ ends, before relaxing and in one cell of its face, in Te, Pd at 1.4 Å, Te at 2.7 Å"], "other_endings": ["in the same DFT with CaAgP ending in CaAgP, Ag at 1.5 Å, P at 2.0 Å, Ca at 2.5 Å, which ranks 0.08 J/m² behind: electron barrier 0.18 eV, hole barrier −0.04 eV, dipole +1.54 eV and work of separation 1.27 J/m², with a bare ionisation energy of 3.30 eV for CaAgP and Te–P nearest across (its joined cell's furthest atom, of Ag, moved 0.30 Å; less sure, for charge in r²SCAN's own bands and a negative barrier)", "in the same DFT with CaAgP ending in Ca, P at 0.5 Å, Ag at 1.0 Å, CaAgP at 2.5 Å, which ranks 0.15 J/m² behind: electron barrier 0.39 eV, hole barrier −0.25 eV, dipole +2.09 eV and work of separation 1.18 J/m², with a bare ionisation energy of 2.54 eV for CaAgP and Te–Ag nearest across (its joined cell's furthest atom, of Te, moved 0.21 Å; less sure, for charge in r²SCAN's own bands and a negative barrier)"], "bonding": "shortest distance across 2.57 Å (Te–P, the film's atom first); contacts within 1.17 times their covalent radii and 0.7 Å of both atoms' shortest: Te–P 3.4 per nm² at 2.57 Å, Te–Ag 6.8 per nm² at 2.81 Å, Te–Ca 3.4 per nm² at 3.26 Å", "structure": {"cell_A": [[4.173, 0.0, 0.0], [0.0, 7.004, 0.0], [0.0, 0.0, 50.4]], "symbols": "Ca Ag P Ag P Ca Ca P Ag Ca Ag P Ag P Ca Ca P Ag Ca Ag P Ag P Ca Ca P Ag Ca Ag P Ag P Ca Ca P Ag Te Pd Te Te Pd Te Te Pd Te Te Pd Te Te Pd Te Te Pd Te", "substrate_atoms": 36, "positions_from_the_learned_potential_A": [[4.17, 2.83, 6.59], [2.09, 5.46, 6.74], [0.0, 0.02, 6.59], [2.08, 0.91, 8.06], [2.09, 3.49, 8.47], [4.17, 5.59, 9.07], [4.17, 2.03, 10.1], [2.09, 7.0, 10.61], [2.09, 4.38, 11.08], [0.0, 6.39, 12.6], [2.09, 1.74, 12.6], [0.0, 3.5, 12.6], [2.09, 4.38, 14.12], [2.09, 0.0, 14.62], [0.0, 2.06, 15.1], [0.0, 5.56, 16.16], [2.09, 3.5, 16.64], [2.09, 0.88, 17.14], [0.0, 2.89, 18.66], [2.09, 5.25, 18.66], [0.0, 7.0, 18.66], [2.09, 0.88, 20.19], [2.09, 3.5, 20.69], [0.0, 5.56, 21.17], [0.0, 2.06, 22.23], [2.09, 7.0, 22.71], [2.09, 4.38, 23.21], [4.17, 6.4, 24.75], [2.08, 1.74, 24.73], [0.0, 3.5, 24.69], [2.09, 4.46, 26.17], [2.09, 6.99, 26.75], [0.0, 2.06, 27.18], [0.0, 5.53, 28.56], [2.09, 3.47, 28.54], [2.09, 0.95, 29.11], [2.09, 6.39, 43.81], [0.0, 5.25, 42.48], [4.17, 0.61, 41.16], [2.09, 6.48, 38.75], [0.0, 5.33, 37.41], [0.0, 0.69, 36.07], [2.08, 6.62, 33.75], [4.16, 5.45, 32.39], [4.17, 0.74, 30.96], [0.0, 2.89, 43.81], [2.09, 1.75, 42.48], [2.09, 4.11, 41.16], [0.01, 2.97, 38.75], [2.09, 1.83, 37.41], [2.09, 4.19, 36.07], [4.16, 3.14, 33.77], [2.08, 1.97, 32.39], [2.08, 4.29, 31.01]], "relaxed_positions_A": [[4.17, 2.83, 6.59], [2.09, 5.46, 6.74], [0.0, 0.02, 6.59], [2.08, 0.91, 8.06], [2.09, 3.49, 8.47], [4.17, 5.59, 9.07], [4.17, 2.03, 10.1], [2.09, 7.0, 10.61], [2.09, 4.38, 11.08], [0.0, 6.39, 12.6], [2.09, 1.74, 12.6], [0.0, 3.5, 12.6], [2.09, 4.38, 14.12], [2.09, 0.0, 14.62], [0.0, 2.06, 15.1], [0.0, 5.56, 16.16], [2.09, 3.5, 16.64], [2.09, 0.88, 17.14], [0.0, 2.89, 18.66], [2.09, 5.25, 18.66], [0.0, 7.0, 18.66], [2.09, 0.88, 20.19], [2.09, 3.5, 20.69], [0.0, 5.56, 21.17], [0.0, 2.06, 22.23], [2.09, 7.0, 22.71], [2.09, 4.38, 23.21], [4.17, 6.4, 24.74], [2.09, 1.76, 24.73], [0.0, 3.51, 24.72], [2.09, 4.46, 26.18], [2.09, 7.0, 26.74], [-0.0, 2.06, 27.2], [-0.0, 5.55, 28.54], [2.09, 3.49, 28.58], [2.09, 0.96, 29.11], [2.08, 6.38, 43.84], [-0.0, 5.24, 42.5], [4.17, 0.6, 41.18], [2.09, 6.47, 38.77], [-0.0, 5.32, 37.43], [-0.0, 0.68, 36.09], [2.08, 6.59, 33.76], [4.17, 5.42, 32.37], [4.17, 0.71, 30.97], [-0.0, 2.88, 43.84], [2.08, 1.74, 42.5], [2.08, 4.1, 41.18], [-0.0, 2.96, 38.77], [2.08, 1.82, 37.43], [2.08, 4.18, 36.09], [4.17, 3.13, 33.8], [2.08, 1.94, 32.41], [2.08, 4.25, 31.04]], "largest_force_eV_per_A": 0.039}, "notes_on_the_results": {"warnings": ["The Fermi level has reached r²SCAN's own valence band, whose carriers hold it back, so the barriers are less sure. The edges are read just behind the relaxed atoms.", "A negative barrier's size isn't reliable, since the edges were corrected after the charge had settled, and the k-mesh misses the band's extremum. It means that there is little or no barrier, and that the other is about the gap."]}, "run_times": ["structure search with the learned potential PET-MAD and D3 (54 atoms): 155 s on 16 vCPUs (AMD EPYC).", "r²SCAN+rVV10 potentials and edges of a bulk crystal in our DFT code (9 atoms): 7 s on 16 vCPUs (AMD EPYC).", "HSE06 band edges of a bulk crystal in our DFT code (9 atoms): 9 s on 16 vCPUs (AMD EPYC).", "r²SCAN+rVV10 relaxation of a slab in our DFT code, 7 runs (18 to 54 atoms): 34 to 169 s each on 16 vCPUs (AMD EPYC, Intel Xeon).", "r²SCAN+rVV10 single point of a slab in our DFT code, 7 runs (18 to 54 atoms): 33 to 202 s each on 16 vCPUs (AMD EPYC)."]}